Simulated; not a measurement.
{"formula": "Tl2PbBr4", "space_group": "Pbam", "property": "orbital make-up of the electronic states", "method": {"name": "r²SCAN+rVV10, with Löwdin's projections of the states", "program": "our DFT code", "known_error": "In our tests on 61 crystals, our DFT code and VASP agreed within 0.05 eV on a centre and 1 point on a share nine times in ten, but another choice of orbitals often changes a share by 10 to 60% of itself, and typically moves a centre by 0.1 eV, or by 0.3 for an early metal's d and 0.7 for a metal's p."}, "notes": ["Our DFT code projects the states on free atoms' orbitals, made orthogonal by Löwdin's method, and our own script averages over energy, so counts and shares are approximate.", "A shell's centre is the mean energy of the middle 80% of its filled states, over all its element's atoms, and its marks are the means around their 10% and 90% points. Its count includes its share of the bonds, so a formally empty shell has one too.", "Energies are from the valence-band top, and states are counted down to −17 eV. A shell may have gaps between its marks, so its centre is a mean and needn't be a level. Weight in a distant band can pull a mark far out, and the centre too.", "The shares of the highest filled and the lowest empty state are means over any states that are degenerate with them. Those within 0.3 eV can differ, since a flatter band nearby can outweigh that state.", "The rest of the states lies in shells that aren't named, such as most elements' outer s, or in no orbital, as between the atoms.", "These states are calculated without spin–orbit coupling, which would split Br 4p, Pb 6p and Tl 6p.", "The remaining notes are on the crystal's structure and ground state.", "Without spin–orbit coupling, the gap in r²SCAN+rVV10 of a halide of Tl or Pb is typically about 10% too narrow.", "With spin–orbit coupling a gap in r²SCAN+rVV10 is usually too narrow, so it needn't be nearer the real one than the gap without."], "structure": {"cell": {"a": 8.361, "b": 13.059, "c": 4.563}, "sites": [["Tl", "4g", 0.089, 0.3193, 0], ["Pb", "2b", 0, 0, 0.5], ["Br", "4g", 0.2265, 0.0582, 0], ["Br", "4h", 0.1349, 0.7878, 0.5]], "relaxed_in": "r²SCAN+rVV10", "starting_structure": "a guess, made by putting other elements into another crystal's structure, and relaxing or resizing it with learned potentials"}, "values": {"filled_shells": {"Tl 6s": {"electrons_per_atom": 2.0, "centre_eV": -3.56, "lower_mark_eV": -4.8, "upper_mark_eV": -0.5}, "Tl 6p": {"electrons_per_atom": 0.8, "centre_eV": null, "lower_mark_eV": null, "upper_mark_eV": -1.3}, "Pb 6s": {"electrons_per_atom": 2.0, "centre_eV": -6.57, "lower_mark_eV": -7.7, "upper_mark_eV": -0.6}, "Pb 6p": {"electrons_per_atom": 1.4, "centre_eV": null, "lower_mark_eV": null, "upper_mark_eV": -1.9}, "Br 4p": {"electrons_per_atom": 5.4, "centre_eV": -1.78, "lower_mark_eV": -3.5, "upper_mark_eV": -0.6}}, "shares_within_0.3_eV_of_the_valence_band_top_percent": {"Br 4p": 68, "Tl 6s": 23, "Pb 6s": 5, "Tl 6p": 2, "the rest": 1}, "shares_within_0.3_eV_of_the_conduction_band_bottom_percent": {"Pb 6p": 59, "Tl 6p": 23, "Br 4p": 6, "Tl 6s": 1, "the rest": 11}, "shares_of_the_highest_filled_state_percent": {"Br 4p": 62, "Tl 6s": 34, "Tl 6p": 1, "Pb 6s": 1, "the rest": 1}, "shares_of_the_lowest_empty_state_percent": {"Pb 6p": 61, "Tl 6p": 24, "Br 4p": 3, "Tl 6s": 1, "the rest": 12}}, "ground_state": {"method": "r²SCAN+rVV10", "program": "our DFT code", "energy_above_hull_meV_per_atom": 27, "magnetic_order": "none"}, "notes_on_the_results": {"notes": ["Part of Tl 6p lies far down, among the s bands, which pull its lower mark down to −14.1 eV, and can pull its centre too, which comes out at −4.18 eV, so neither is given as a value.", "Part of Pb 6p lies far down, among the s bands, which pull its lower mark down to −13.6 eV, and can pull its centre too, which comes out at −3.71 eV, so neither is given as a value."]}, "run_times": {"this_property": ["Our DFT code, r²SCAN+rVV10 single point with density of states (14 atoms, 54 k-points, 420-point k-mesh for the density of states): 43 s on 16 vCPUs (Intel Xeon)."]}}